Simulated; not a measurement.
{"series": "Adsorption of H2S and the thiols, RSH, on bare monoclinic ZrO₂(-111), beyond DFT", "what_changes": "the group R", "about": "These values are gathered from the members' own records, and the series may have further members that aren't given here. A pair of members is compared in the methods that have both. The methods disagree on it if two put it in opposite orders, each by more than any stated margin, and it's otherwise too close to tell if one is within that margin. Signs are counted likewise. A percentage is null where the mean size is within the margin. Agreement between methods doesn't show that they're right.", "quantities": [{"quantity": "adsorption energy, in eV", "methods_and_checks": ["Plane-wave PAW DFT, with one adsorbate in a periodic slab's cell. A learned potential proposed the poses, r²SCAN+rVV10 relaxed the best, and the other functionals took its lowest structure, which they relaxed again on metals and left as it was elsewhere, so another form may be lower in them. Each value is for the lowest structure found in which the adsorbate stays whole, counted from the clean slab and the free adsorbate, and is negative for binding. A member that reacted in every start, or in effect in its lowest structure, is missing. Reactions weren't searched for and no barrier was calculated, so a member with no remark on a lower product may be only metastable too. Members can also differ in their cell, as each one's coverage shows, and unlike surfaces in their slab's thickness and in how fully they're ended. The methods beyond DFT are single points on r²SCAN+rVV10's structures. The RPA takes the whole slab and PBEsol's orbitals, and rSE adds renormalised single excitations. A CCSD(T)-corrected value is RPA+rSE's on the slab, or failing that r²SCAN+rVV10's, plus CCSD(T)'s difference from it on a capped cluster."], "members": [{"member": "H2S", "note": "0.8 per nm²; S bonded to the surface's Zr at 2.85 Å, hydrogen-bonded; the search also met a lower product of a reaction, at -1.52 eV in r²SCAN+rVV10; in r²SCAN+rVV10 its class is unchecked against measurements; in RPA+rSE its class is unchecked against measurements", "RPA+rSE": -0.83, "RPA": -0.68, "r²SCAN+rVV10": -0.84, "rev-vdW-DF2": -0.75, "RPBE-D3": -0.67, "HSE06-D3": -0.89, "ωB97M-V": -0.79}, {"member": "EtSH", "note": "0.8 per nm²; S bonded to the surface's Zr at 2.82 Å, hydrogen-bonded; in r²SCAN+rVV10 its class is unchecked against measurements; in RPA+rSE its class is unchecked against measurements", "RPA+rSE": -1.12, "RPA": -0.9, "r²SCAN+rVV10": -1.1, "rev-vdW-DF2": -0.98, "RPBE-D3": -0.95, "HSE06-D3": -1.2, "ωB97M-V": -1.08}], "agreement": {"margin": 0.05, "all methods": {"on_each_member's_sign": {"agree": 2, "disagree": 0}, "on_each_pair's_order": {"agree": 1, "disagree": 0}}, "RPA against RPA+rSE": {"on_each_member's_sign": {"agree": 2, "disagree": 0}, "on_each_pair's_order": {"agree": 1, "disagree": 0}, "mean_difference": 0.185, "mean_absolute_difference_as_percent_of_the_mean_size": 19.0, "mean_absolute_difference_in_changes_between_members_as_percent_of_their_mean_size": 24.1}, "r²SCAN+rVV10 against RPA+rSE": {"on_each_member's_sign": {"agree": 2, "disagree": 0}, "on_each_pair's_order": {"agree": 1, "disagree": 0}, "mean_difference": 0.005, "mean_absolute_difference_as_percent_of_the_mean_size": 1.5, "mean_absolute_difference_in_changes_between_members_as_percent_of_their_mean_size": 10.3}, "rev-vdW-DF2 against RPA+rSE": {"on_each_member's_sign": {"agree": 2, "disagree": 0}, "on_each_pair's_order": {"agree": 1, "disagree": 0}, "mean_difference": 0.11, "mean_absolute_difference_as_percent_of_the_mean_size": 11.3, "mean_absolute_difference_in_changes_between_members_as_percent_of_their_mean_size": 20.7}, "RPBE-D3 against RPA+rSE": {"on_each_member's_sign": {"agree": 2, "disagree": 0}, "on_each_pair's_order": {"agree": 1, "disagree": 0}, "mean_difference": 0.165, "mean_absolute_difference_as_percent_of_the_mean_size": 16.9, "mean_absolute_difference_in_changes_between_members_as_percent_of_their_mean_size": 3.4}, "HSE06-D3 against RPA+rSE": {"on_each_member's_sign": {"agree": 2, "disagree": 0}, "on_each_pair's_order": {"agree": 1, "disagree": 0}, "mean_difference": -0.07, "mean_absolute_difference_as_percent_of_the_mean_size": 7.2, "mean_absolute_difference_in_changes_between_members_as_percent_of_their_mean_size": 6.9}, "ωB97M-V against RPA+rSE": {"on_each_member's_sign": {"agree": 2, "disagree": 0}, "on_each_pair's_order": {"agree": 1, "disagree": 0}, "mean_difference": 0.04, "mean_absolute_difference_as_percent_of_the_mean_size": 4.1, "mean_absolute_difference_in_changes_between_members_as_percent_of_their_mean_size": 0.0}}}]}